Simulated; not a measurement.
{"formula": "UTcS3", "space_group": "Pnma", "property": "Bader charges", "method": {"name": "r²SCAN, with Bader's analysis of the density", "program": "our DFT code", "known_error": "In our tests on over 100 crystals, our DFT code's and VASP's mean charges of an element differed by 0.01 e in the median, and by about 0.3 e at most, in perchlorates, where our DFT code's match a calculation with all the electrons."}, "notes": ["A Bader charge is not an oxidation state: in a salt it's usually smaller, and in an alloy it also counts how the atoms share the space.", "Our own script averages the atoms' charges, and gives any maximum of the density on a bond between two like atoms of a non-metal or metalloid to those atoms.", "Electrons between the atoms, as in an electride, count as an atom's unless the density has a maximum there.", "The values leave out spin–orbit coupling.", "The remaining notes are on the crystal's structure and ground state.", "A partly filled 5f shell has several states in r²SCAN, and a calculation can end in one that is up to 0.1 eV per atom above the lowest, with another gap and another ranking of the magnetic orders.", "The ground state's moments on uranium are the spins alone, without the orbital moments that spin–orbit coupling brings. The real moments on uranium, and their order, may be quite different, or they may vanish.", "r²SCAN puts the filled 5f levels of uranium too high and the empty ones too low, which can close a gap, and then makes its magnetic order unreliable.", "r²SCAN can give a metal moments that are too large, or that the real one lacks, and can choose the wrong order."], "structure": {"cell": {"a": 7.058, "b": 8.88, "c": 5.882}, "sites": [["U", "4c", 0.1088, 0.25, 0.4334], ["Tc", "4a", 0, 0, 0], ["S", "4c", 0.4503, 0.25, 0.6443], ["S", "8d", 0.1861, 0.5578, 0.6529]], "relaxed_in": "r²SCAN", "starting_structure": "a guess, made by putting other elements into another crystal's structure, and relaxing or resizing it with learned potentials"}, "values": {"mean_charges_e": {"U": 2.04, "Tc": 0.88, "S": -0.97}, "mean_basin_volumes_Å3": {"U": 18.2, "Tc": 14.2, "S": 19.9}}, "ground_state": {"method": "r²SCAN", "program": "our DFT code", "energy_above_hull_meV_per_atom": 35, "magnetic_order": "ferrimagnetic"}, "run_times": {"this_property": ["Our DFT code, r²SCAN single point with Bader charges (20 atoms, 240 k-points, spin-polarised): 3.8 min on 16 vCPUs (Intel Xeon)."]}}